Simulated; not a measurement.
{"material": "I-43m Li₃NbO₄(100) on R-3m KPrS₂(10-14)", "family": "junctions of semiconductors and insulators", "design": {"substrate": "KPrS2", "film": "Li3NbO4", "fit": 1}, "method": "One abrupt interface between two stoichiometric slabs in vacuum, at 0 K, with the film strained to the substrate. Indices are on the axes of each space group's standard setting. Each crystal was relaxed beforehand in r²SCAN+rVV10 in VASP. The learned potential PET-MAD ranked its faces and endings, and with D3 chose the arrangement, and but for magnetic metals and some other magnets set the film's thinning and inner displacements and each slab's far face, which DFT holds as they are. r²SCAN+rVV10 in our DFT code (PAW, 480 eV, dipole correction) relaxed up to 6 Å on each side of the interface, and the same atoms of each slab alone, for up to three pairs of endings. The values are those of the pair with the highest work of separation less the cost of its two cuts, which is the potential's less what the bare slabs gain in DFT. Band edges are those of the unstrained bulk crystals in HSE06, plus any spin–orbit shift from r²SCAN in VASP, lined up by the atoms' potentials in each slab's middle, and followed to the interface along any field there.", "check_against_measurements": {"summary": "The valence offsets were compared with published measurements on 103 pairs, whatever face was measured, and the conduction offsets on 40, many of them derived from measured gaps. They were 0.91 and 0.93 eV off (root mean square). Half of the valence offsets were within 0.38 eV, but 19 missed by over 1 eV, and the worst by 3.9 eV. Sorted afterwards, those with a face that is said to be made neutral by a partly filled plane, or with a warning of a field, did no better than predicting no change, and those with a gap of over 6 eV were about 1.2 eV off. The work and the dipole are unchecked. About a fifth of the library was added after this comparison: most of its magnets, ordered alloys and semimetals, every crystal of over 24 atoms, and those with Pr, Nd or a noble gas.", "properties": {"valence offset": {"bar": "missed, with a mean error in a change of 0.92 eV, against a bar of 0.35 and 1.76 for predicting no change", "least_change_taken_as_resolved": "0.95 eV"}, "conduction offset": {"bar": "missed, with a mean error in a change of 0.70 eV, against a bar of 0.35 and 1.42 for predicting no change", "least_change_taken_as_resolved": "0.95 eV"}}}, "warnings": ["The 4f electrons of Pr are held in the core, as for a trivalent atom, by pslibrary's PAW files with an added f projector that was set by agreement with VASP.", "In real KPrS₂, 4f levels can lie inside this gap, which may then be narrower, and neither code has them.", "Only those faces of Li₃NbO₄ that have small cells were tried, so it may have one of lower energy.", "Nothing tests how far the two crystals would react in time, or whether this interface could be grown. Other faces, endings or oxygen contents can give very different values."], "caution": "Some of these results are doubtful; see the notes after them.", "substrate": {"formula": "KPrS2", "space_group": "R-3m", "lattice_lengths_A": [4.207, 4.207, 21.896], "face": "(10-14)", "cells_in_the_ending": 1, "outer_planes_before_relaxing": "KPrS, S at 0.3 Å", "on_the_relaxed_bare_face": "each element's outermost atom lies at a depth of 0.0 Å for S, 0.0 Å for K and 0.3 Å for Pr", "hse06_gap_eV": 3.08, "r2scan_rvv10_gap_without_spin_orbit_coupling_eV": 2.54, "spin_orbit_coupling_included": true, "bare_ionisation_energy_eV": 5.39, "bare_electron_affinity_eV": 2.32}, "film": {"formula": "Li3NbO4", "space_group": "I-43m", "lattice_lengths_A": [8.359, 8.359, 8.359], "face": "(100)", "cells_in_the_ending": 1, "outer_planes_before_relaxing": "Li₆Nb₂O₈, Li₆Nb₂O₈ at 2.3 Å", "on_the_relaxed_bare_face": "each element's outermost atom lies at a depth of 0.0 Å for O, 0.2 Å for Li and 0.4 Å for Nb", "note": "The lattice lengths are the unstrained crystal's, and the bare levels the strained film's.", "hse06_gap_eV": 5.48, "r2scan_rvv10_gap_without_spin_orbit_coupling_eV": 4.44, "spin_orbit_coupling_included": true, "bare_ionisation_energy_eV": 7.36, "bare_electron_affinity_eV": 1.87}, "fit": "1 cell of Li₃NbO₄(100) on 2 of KPrS₂(10-14), with [001] along [1-210], in 73.8 Å² and 208 atoms; the film is strained by +4.9% and +0.7% in the plane and −2.2% along its normal", "values": {"valence_offset_eV": -2.18, "conduction_offset_eV": 0.23, "work_of_separation_J_per_m2": 0.5, "shortest_distance_across_A": 2.58, "interface_dipole_eV": -0.22, "alignment": "straddling (type I), with the lower conduction edge in KPrS₂ and the higher valence edge in KPrS₂"}, "standard_errors": {}, "definitions": {"valence_offset_eV": "The film's valence edge less the substrate's.", "conduction_offset_eV": "The film's conduction edge less the substrate's.", "work_of_separation_J_per_m2": "The energy to part the interface into two relaxed slabs, with the film still strained.", "shortest_distance_across_A": "The shortest distance between an atom of the substrate and one of the film.", "interface_dipole_eV": "How far joining raises the film's levels against the substrate's, from where a common vacuum level puts them."}, "search": ["the learned potential PET-MAD, with D3's dispersion, relaxed 32 placings, and has a work of separation of 0.59 J/m² for this one", "KPrS₂ ends, before relaxing and in one cell of its face, in KPrS, S at 0.3 Å", "Li₃NbO₄ ends, before relaxing and in one cell of its face, in Li₆Nb₂O₈, Li₆Nb₂O₈ at 2.3 Å", "the potential has no spin, and was given La in place of Pr"], "other_endings": [], "bonding": "shortest distance across 2.58 Å (Li–S, the film's atom first); contacts within 1.17 times their covalent radii and 0.7 Å of both atoms' shortest: Li–S 2.7 per nm² at 2.58–2.64 Å, O–Pr 2.7 per nm² at 2.60–2.65 Å, Nb–S 1.4 per nm² at 2.84 Å, Li–K 5.4 per nm² at 3.09–3.73 Å, Li–Pr 1.4 per nm² at 3.24 Å", "structure": {"cell_A": [[8.415, 0.0, 0.0], [0.0, 8.768, 0.0], [0.0, 0.0, 50.4]], "symbols": "S K Pr S S K Pr S S K Pr S S K Pr S S K Pr S S K Pr S S K Pr S S K Pr S S K Pr S S K Pr S S K Pr S S K Pr S Li Li O O Li Li Li Li O O O O O O Nb Nb Nb Nb O O O O O O Li Li Li Li O O Li Li Li Li O O Li Li Li Li O O O O O O Nb Nb Nb Nb O O O O O O Li Li Li Li O O Li Li Li Li O O Li Li Li Li O O O O O O Nb Nb Nb Nb O O O O O O Li Li Li Li O O Li Li Li Li O O Li Li Li Li O O O O O O Nb Nb Nb Nb O O O O O O Li Li Li Li O O Li Li Li Li O O Li Li Li Li O O O O O O Nb Nb Nb Nb O O O O O O Li Li Li Li O O Li Li", "substrate_atoms": 48, "positions_from_the_learned_potential_A": [[4.21, 1.02, 6.81], [2.11, 7.36, 6.88], [2.1, 2.86, 7.06], [8.41, 4.88, 7.11], [2.1, 3.03, 9.87], [4.21, 0.63, 9.99], [4.21, 5.05, 9.97], [2.1, 7.01, 10.13], [4.21, 5.13, 12.9], [2.1, 2.71, 13.05], [2.1, 7.09, 13.05], [0.0, 0.29, 13.21], [2.1, 7.15, 15.93], [4.21, 4.73, 16.09], [4.21, 0.35, 16.09], [2.1, 2.31, 16.24], [4.21, 0.42, 18.98], [2.12, 6.8, 19.11], [2.12, 2.42, 19.18], [0.0, 4.4, 19.25], [2.11, 2.53, 22.01], [0.05, 0.13, 22.23], [0.04, 4.61, 22.11], [2.12, 6.44, 22.2], [0.0, 1.02, 6.81], [6.31, 7.36, 6.88], [6.31, 2.86, 7.06], [4.21, 4.88, 7.11], [6.31, 3.03, 9.87], [8.41, 0.63, 9.99], [8.41, 5.05, 9.97], [6.31, 7.01, 10.13], [8.41, 5.13, 12.9], [6.31, 2.71, 13.05], [6.31, 7.09, 13.05], [4.21, 0.29, 13.21], [6.31, 7.15, 15.93], [8.41, 4.73, 16.09], [8.41, 0.35, 16.09], [6.31, 2.31, 16.24], [0.01, 0.43, 18.98], [6.31, 6.8, 19.13], [6.31, 2.41, 19.19], [4.22, 4.39, 19.3], [6.31, 2.49, 22.04], [4.18, 0.13, 22.22], [4.2, 4.57, 22.23], [6.33, 6.42, 22.23], [8.4, 5.89, 43.48], [6.3, 3.6, 43.48], [2.19, 1.24, 43.58], [4.07, 8.28, 43.59], [4.16, 5.53, 43.5], [2.11, 3.97, 43.49], [6.19, 8.22, 43.51], [0.15, 1.33, 43.51], [4.06, 3.47, 43.55], [2.21, 6.04, 43.55], [0.23, 8.07, 43.54], [6.05, 1.45, 43.54], [6.27, 5.77, 43.41], [0.02, 3.72, 43.41], [2.09, 7.92, 43.28], [4.18, 1.59, 43.28], [0.12, 3.51, 41.57], [6.16, 6.0, 41.58], [4.15, 1.5, 41.44], [2.12, 8.01, 41.45], [8.4, 1.62, 41.45], [6.29, 7.89, 41.46], [4.29, 5.8, 41.42], [1.98, 3.72, 41.41], [8.34, 8.2, 41.46], [6.35, 1.32, 41.46], [2.28, 5.79, 41.39], [4.0, 3.72, 41.39], [8.29, 5.73, 41.39], [6.41, 3.78, 41.38], [2.08, 1.41, 41.27], [4.2, 8.09, 41.27], [4.16, 1.42, 39.47], [2.11, 8.08, 39.47], [6.4, 5.7, 39.47], [8.29, 3.82, 39.46], [8.36, 1.26, 39.43], [6.33, 8.24, 39.44], [2.22, 3.74, 39.41], [4.06, 5.77, 39.41], [8.37, 7.88, 39.42], [6.32, 1.63, 39.41], [4.3, 3.7, 39.39], [1.98, 5.82, 39.39], [2.09, 1.43, 39.33], [4.19, 8.08, 39.33], [6.17, 3.51, 39.29], [0.11, 6.0, 39.29], [4.32, 7.9, 37.47], [1.95, 1.62, 37.47], [8.38, 5.83, 37.43], [6.31, 3.68, 37.43], [4.18, 6.02, 37.35], [2.1, 3.5, 37.35], [0.09, 1.42, 37.35], [6.19, 8.09, 37.35], [4.15, 3.83, 37.33], [2.12, 5.67, 37.33], [6.46, 1.42, 37.33], [8.24, 8.09, 37.34], [4.07, 1.34, 37.29], [2.2, 8.17, 37.29], [6.32, 5.79, 37.23], [8.37, 3.73, 37.24], [8.36, 5.8, 35.43], [6.33, 3.71, 35.43], [2.18, 1.32, 35.38], [4.09, 8.2, 35.38], [4.16, 5.67, 35.33], [2.11, 3.85, 35.33], [6.44, 8.11, 35.33], [8.25, 1.4, 35.33], [4.16, 3.5, 35.33], [2.11, 6.01, 35.32], [0.09, 8.07, 35.32], [6.19, 1.44, 35.31], [6.3, 5.81, 35.24], [8.39, 3.7, 35.24], [1.96, 7.89, 35.2], [4.32, 1.62, 35.2], [0.11, 3.51, 33.38], [6.16, 6.0, 33.38], [4.17, 1.45, 33.34], [2.1, 8.07, 33.34], [8.38, 1.63, 33.26], [6.31, 7.88, 33.26], [4.3, 5.81, 33.26], [1.98, 3.7, 33.26], [8.36, 8.22, 33.24], [6.33, 1.29, 33.24], [2.25, 5.8, 33.25], [4.03, 3.7, 33.25], [8.28, 5.72, 33.2], [6.41, 3.79, 33.2], [2.11, 1.41, 33.15], [4.16, 8.11, 33.15], [4.15, 1.41, 31.34], [2.12, 8.09, 31.34], [6.39, 5.7, 31.29], [8.3, 3.81, 31.29], [8.37, 1.28, 31.24], [6.32, 8.23, 31.24], [2.24, 3.73, 31.24], [4.04, 5.78, 31.24], [8.37, 7.88, 31.24], [6.32, 1.63, 31.23], [4.3, 3.69, 31.23], [1.98, 5.82, 31.23], [2.09, 1.43, 31.15], [4.19, 8.08, 31.15], [6.17, 3.51, 31.11], [0.11, 6.0, 31.11], [4.31, 7.9, 29.3], [1.96, 1.61, 29.29], [8.37, 5.84, 29.25], [6.3, 3.72, 29.25], [4.17, 6.01, 29.15], [2.11, 3.49, 29.18], [0.09, 1.4, 29.18], [6.18, 8.05, 29.16], [4.15, 3.86, 29.18], [2.12, 5.75, 29.16], [6.45, 1.38, 29.19], [8.24, 8.08, 29.16], [4.09, 1.31, 29.11], [2.21, 8.17, 29.09], [6.3, 5.8, 29.12], [8.37, 3.73, 29.16], [8.33, 5.87, 27.35], [6.28, 3.79, 27.26], [2.21, 1.31, 27.2], [4.13, 8.18, 27.17], [4.21, 5.67, 27.18], [2.13, 3.94, 27.22], [6.35, 7.94, 27.1], [8.16, 1.32, 27.24], [4.17, 3.52, 27.17], [2.13, 6.03, 27.09], [0.08, 8.04, 27.12], [6.2, 1.45, 27.21], [6.28, 5.81, 26.91], [0.02, 3.71, 27.21], [1.97, 7.91, 26.97], [4.36, 1.63, 27.05], [0.05, 3.48, 25.41], [6.29, 5.88, 25.01], [4.22, 1.49, 25.17], [2.15, 8.14, 25.14], [8.36, 1.62, 25.1], [6.3, 7.77, 25.05], [4.48, 5.44, 24.63], [1.92, 3.73, 25.11], [8.09, 8.48, 25.27], [6.18, 1.9, 24.66], [1.9, 5.89, 24.76], [3.86, 3.71, 25.27], [8.27, 5.45, 24.64], [6.52, 3.72, 25.1], [2.13, 1.49, 25.03], [4.31, 8.22, 25.22]], "relaxed_positions_A": [[4.21, 1.02, 6.81], [2.11, 7.36, 6.88], [2.1, 2.86, 7.06], [8.41, 4.88, 7.11], [2.1, 3.03, 9.87], [4.21, 0.63, 9.99], [4.21, 5.05, 9.97], [2.1, 7.01, 10.13], [4.21, 5.13, 12.9], [2.1, 2.71, 13.05], [2.1, 7.09, 13.05], [0.0, 0.29, 13.21], [2.1, 7.15, 15.93], [4.21, 4.73, 16.09], [4.21, 0.35, 16.09], [2.1, 2.31, 16.24], [4.21, 0.43, 18.98], [2.12, 6.79, 19.08], [2.11, 2.39, 19.13], [-0.0, 4.37, 19.21], [2.09, 2.52, 22.01], [0.03, 0.11, 22.2], [0.03, 4.59, 22.01], [2.12, 6.42, 22.17], [0.0, 1.02, 6.81], [6.31, 7.36, 6.88], [6.31, 2.86, 7.06], [4.21, 4.88, 7.11], [6.31, 3.03, 9.87], [8.41, 0.63, 9.99], [8.41, 5.05, 9.97], [6.31, 7.01, 10.13], [8.41, 5.13, 12.9], [6.31, 2.71, 13.05], [6.31, 7.09, 13.05], [4.21, 0.29, 13.21], [6.31, 7.15, 15.93], [8.41, 4.73, 16.09], [8.41, 0.35, 16.09], [6.31, 2.31, 16.24], [0.0, 0.43, 18.98], [6.3, 6.79, 19.09], [6.31, 2.38, 19.14], [4.22, 4.36, 19.28], [6.32, 2.5, 22.04], [4.18, 0.1, 22.19], [4.19, 4.55, 22.15], [6.32, 6.39, 22.19], [8.4, 5.86, 43.48], [6.3, 3.57, 43.48], [2.19, 1.21, 43.58], [4.07, 8.26, 43.59], [4.16, 5.51, 43.5], [2.11, 3.94, 43.5], [6.19, 8.19, 43.52], [0.15, 1.3, 43.52], [4.06, 3.44, 43.55], [2.21, 6.02, 43.55], [0.23, 8.05, 43.55], [6.05, 1.42, 43.55], [6.27, 5.74, 43.42], [0.02, 3.7, 43.41], [2.09, 7.89, 43.29], [4.18, 1.56, 43.29], [0.12, 3.48, 41.58], [6.16, 5.97, 41.59], [4.15, 1.48, 41.45], [2.12, 7.98, 41.45], [8.4, 1.6, 41.46], [6.29, 7.86, 41.47], [4.29, 5.77, 41.43], [1.98, 3.69, 41.42], [8.34, 8.17, 41.47], [6.35, 1.29, 41.47], [2.28, 5.76, 41.4], [4.0, 3.69, 41.4], [8.29, 5.71, 41.39], [6.41, 3.75, 41.39], [2.08, 1.39, 41.27], [4.2, 8.06, 41.28], [4.16, 1.4, 39.48], [2.11, 8.06, 39.48], [6.4, 5.67, 39.48], [8.29, 3.79, 39.47], [8.36, 1.24, 39.44], [6.33, 8.21, 39.44], [2.22, 3.71, 39.42], [4.06, 5.75, 39.42], [8.37, 7.86, 39.42], [6.32, 1.61, 39.42], [4.3, 3.67, 39.4], [1.98, 5.79, 39.4], [2.09, 1.41, 39.33], [4.19, 8.06, 39.34], [6.17, 3.48, 39.29], [0.11, 5.98, 39.29], [4.32, 7.87, 37.48], [1.95, 1.59, 37.48], [8.38, 5.81, 37.44], [6.31, 3.66, 37.44], [4.18, 5.99, 37.35], [2.1, 3.47, 37.35], [0.09, 1.4, 37.35], [6.19, 8.06, 37.35], [4.15, 3.81, 37.34], [2.12, 5.65, 37.34], [6.46, 1.39, 37.34], [8.24, 8.06, 37.34], [4.07, 1.31, 37.29], [2.2, 8.15, 37.3], [6.32, 5.77, 37.24], [8.37, 3.7, 37.24], [8.36, 5.77, 35.44], [6.33, 3.69, 35.44], [2.18, 1.29, 35.39], [4.1, 8.17, 35.39], [4.16, 5.64, 35.34], [2.11, 3.82, 35.34], [6.44, 8.09, 35.34], [8.25, 1.38, 35.34], [4.17, 3.47, 35.33], [2.11, 5.99, 35.33], [0.09, 8.05, 35.32], [6.19, 1.41, 35.32], [6.3, 5.79, 35.24], [8.39, 3.68, 35.25], [1.96, 7.87, 35.2], [4.32, 1.59, 35.21], [0.11, 3.49, 33.39], [6.16, 5.98, 33.39], [4.17, 1.42, 33.35], [2.1, 8.04, 33.35], [8.38, 1.61, 33.26], [6.31, 7.86, 33.26], [4.3, 5.78, 33.26], [1.98, 3.68, 33.26], [8.36, 8.19, 33.25], [6.33, 1.27, 33.25], [2.25, 5.78, 33.25], [4.03, 3.68, 33.25], [8.28, 5.7, 33.21], [6.41, 3.77, 33.21], [2.11, 1.38, 33.15], [4.16, 8.09, 33.15], [4.15, 1.39, 31.35], [2.12, 8.07, 31.35], [6.39, 5.68, 31.3], [8.3, 3.79, 31.3], [8.37, 1.26, 31.25], [6.32, 8.21, 31.25], [2.24, 3.7, 31.25], [4.04, 5.76, 31.25], [8.37, 7.86, 31.24], [6.32, 1.61, 31.24], [4.3, 3.67, 31.23], [1.98, 5.8, 31.23], [2.09, 1.41, 31.15], [4.19, 8.06, 31.16], [6.17, 3.48, 31.11], [0.11, 5.98, 31.12], [4.31, 7.88, 29.3], [1.96, 1.59, 29.29], [8.37, 5.82, 29.26], [6.3, 3.7, 29.27], [4.18, 5.99, 29.16], [2.11, 3.46, 29.19], [0.09, 1.38, 29.19], [6.18, 8.03, 29.17], [4.14, 3.85, 29.17], [2.13, 5.74, 29.15], [6.44, 1.35, 29.19], [8.23, 8.07, 29.15], [4.09, 1.28, 29.12], [2.21, 8.13, 29.1], [6.29, 5.78, 29.09], [8.38, 3.69, 29.14], [8.33, 5.84, 27.35], [6.29, 3.76, 27.23], [2.21, 1.28, 27.22], [4.13, 8.15, 27.17], [4.22, 5.63, 27.16], [2.12, 3.93, 27.18], [6.34, 7.89, 27.08], [8.16, 1.3, 27.23], [4.16, 3.49, 27.18], [2.12, 6.0, 27.11], [0.08, 8.02, 27.11], [6.19, 1.42, 27.23], [6.29, 5.79, 26.89], [0.02, 3.69, 27.2], [1.97, 7.88, 26.96], [4.37, 1.61, 27.04], [0.06, 3.45, 25.39], [6.28, 5.83, 24.96], [4.22, 1.47, 25.17], [2.17, 8.11, 25.14], [8.36, 1.6, 25.07], [6.3, 7.72, 25.04], [4.48, 5.39, 24.59], [1.92, 3.72, 25.14], [8.08, 8.47, 25.26], [6.16, 1.9, 24.6], [1.92, 5.85, 24.67], [3.87, 3.67, 25.25], [8.25, 5.35, 24.54], [6.5, 3.69, 25.15], [2.13, 1.47, 24.97], [4.32, 8.19, 25.2]], "largest_force_eV_per_A": 0.025}, "notes_on_the_results": {"warnings": ["The crystals have begun to react or mix, and the values include that. These atoms have lost at least half of their shortest bonds to their own crystal, and are bonded to the other: 1 O of Li₃NbO₄ (from Li to Pr)."]}, "run_times": ["structure search with the learned potential PET-MAD and D3 (208 atoms): 581 s on 16 vCPUs (Intel Xeon).", "r²SCAN+rVV10 potentials and edges of a bulk crystal in our DFT code, 2 runs (4 to 32 atoms): 5 to 9 s each on 16 vCPUs (AMD EPYC).", "HSE06 band edges of a bulk crystal in our DFT code (4 atoms): 12 s on 16 vCPUs (AMD EPYC).", "HSE06 band edges of a bulk crystal in our DFT code (32 atoms): 17 s on 60 vCPUs (AMD EPYC).", "r²SCAN+rVV10 relaxation of a slab in our DFT code, 3 runs (48 to 208 atoms): 67 to 488 s each on 16 vCPUs (AMD EPYC, Intel Xeon).", "r²SCAN+rVV10 single point of a slab in our DFT code, 3 runs (48 to 208 atoms): 36 to 542 s each on 16 vCPUs (AMD EPYC, Intel Xeon)."]}